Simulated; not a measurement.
{"material": "P2/c InNbO₄(010) on Fm-3m SrF₂(111)", "family": "junctions of semiconductors and insulators", "design": {"substrate": "SrF2", "film": "InNbO4", "fit": 1}, "method": "One abrupt interface between two stoichiometric slabs in vacuum, at 0 K, with the film strained to the substrate. Indices are on the axes of each space group's standard setting. Each crystal was relaxed beforehand in r²SCAN+rVV10 in VASP. The learned potential PET-MAD ranked its faces and endings, and with D3 chose the arrangement, and but for magnetic metals and some other magnets set the film's thinning and inner displacements and each slab's far face, which DFT holds as they are. r²SCAN+rVV10 in our DFT code (PAW, 480 eV, dipole correction) relaxed up to 6 Å on each side of the interface, and the same atoms of each slab alone, for up to three pairs of endings. The values are those of the pair with the highest work of separation less the cost of its two cuts, which is the potential's less what the bare slabs gain in DFT. Band edges are those of the unstrained bulk crystals in HSE06, plus any spin–orbit shift from r²SCAN in VASP, lined up by the atoms' potentials in each slab's middle, and followed to the interface along any field there.", "check_against_measurements": {"summary": "The valence offsets were compared with published measurements on 103 pairs, whatever face was measured, and the conduction offsets on 40, many of them derived from measured gaps. They were 0.91 and 0.93 eV off (root mean square). Half of the valence offsets were within 0.38 eV, but 19 missed by over 1 eV, and the worst by 3.9 eV. Sorted afterwards, those with a face that is said to be made neutral by a partly filled plane, or with a warning of a field, did no better than predicting no change, and those with a gap of over 6 eV were about 1.2 eV off. The work and the dipole are unchecked. About a fifth of the library was added after this comparison: most of its magnets, ordered alloys and semimetals, every crystal of over 24 atoms, and those with Pr, Nd or a noble gas.", "properties": {"valence offset": {"bar": "missed, with a mean error in a change of 0.92 eV, against a bar of 0.35 and 1.76 for predicting no change", "least_change_taken_as_resolved": "0.95 eV"}, "conduction offset": {"bar": "missed, with a mean error in a change of 0.70 eV, against a bar of 0.35 and 1.42 for predicting no change", "least_change_taken_as_resolved": "0.95 eV"}}}, "known_limit": "Our DFT code often warns that a k-mesh, which is shifted off Γ, lacks the crystal's symmetry. For 107 bulk crystals with that warning, the HSE06 gaps were within 0.1 eV of VASP's. Its effect on the slabs is untested.", "warnings": ["Nothing tests how far the two crystals would react in time, or whether this interface could be grown. Other faces, endings or oxygen contents can give very different values."], "substrate": {"formula": "SrF2", "space_group": "Fm-3m", "lattice_lengths_A": [5.774, 5.774, 5.774], "face": "(111)", "cells_in_the_ending": 1, "outer_planes_before_relaxing": "F, Sr at 0.8 Å, F at 1.7 Å", "on_the_relaxed_bare_face": "each element's outermost atom lies at a depth of 0.0 Å for F and 0.8 Å for Sr", "hse06_gap_eV": 9.07, "r2scan_rvv10_gap_without_spin_orbit_coupling_eV": 7.5, "spin_orbit_coupling_included": true, "bare_ionisation_energy_eV": 9.4, "bare_electron_affinity_eV": 0.33}, "film": {"formula": "InNbO4", "space_group": "P2/c", "lattice_lengths_A": [4.849, 5.783, 5.146], "face": "(010)", "cells_in_the_ending": 1, "outer_planes_before_relaxing": "O₂, In at 0.4 Å, Nb at 1.2 Å, O₂ at 1.6 Å", "on_the_relaxed_bare_face": "each element's outermost atom lies at a depth of 0.0 Å for O, 0.7 Å for In and 1.1 Å for Nb", "note": "The lattice lengths are the unstrained crystal's, and the bare levels the strained film's.", "hse06_gap_eV": 4.87, "r2scan_rvv10_gap_without_spin_orbit_coupling_eV": 3.82, "spin_orbit_coupling_included": true, "bare_ionisation_energy_eV": 8.19, "bare_electron_affinity_eV": 3.32}, "fit": "3 cells of InNbO₄(010) on 5 of SrF₂(111), with [10-1] along [1-21], in 72.2 Å² and 234 atoms; the film is strained by +1.3% and −4.9% in the plane and +1.7% along its normal", "values": {"valence_offset_eV": 2.39, "conduction_offset_eV": -1.81, "work_of_separation_J_per_m2": 0.62, "shortest_distance_across_A": 2.17, "interface_dipole_eV": 1.18, "alignment": "straddling (type I), with the lower conduction edge in InNbO₄ and the higher valence edge in InNbO₄"}, "standard_errors": {}, "definitions": {"valence_offset_eV": "The film's valence edge less the substrate's.", "conduction_offset_eV": "The film's conduction edge less the substrate's.", "work_of_separation_J_per_m2": "The energy to part the interface into two relaxed slabs, with the film still strained.", "shortest_distance_across_A": "The shortest distance between an atom of the substrate and one of the film.", "interface_dipole_eV": "How far joining raises the film's levels against the substrate's, from where a common vacuum level puts them."}, "search": ["the learned potential PET-MAD, with D3's dispersion, relaxed 32 placings, and has a work of separation of 0.60 J/m² for this one", "SrF₂ ends, before relaxing and in one cell of its face, in F, Sr at 0.8 Å, F at 1.7 Å", "InNbO₄ ends, before relaxing and in one cell of its face, in O₂, In at 0.4 Å, Nb at 1.2 Å, O₂ at 1.6 Å"], "other_endings": [], "bonding": "shortest distance across 2.17 Å (In–F, the film's atom first); contacts within 1.17 times their covalent radii and 0.7 Å of both atoms' shortest: In–F 4.2 per nm² at 2.17–2.29 Å, O–Sr 6.9 per nm² at 2.57–2.94 Å", "structure": {"cell_A": [[0.0, 7.072, 0.0], [-10.207, -3.536, 0.0], [0.0, 0.0, 56.0]], "symbols": "F Sr F F Sr F F Sr F F Sr F F Sr F F Sr F F Sr F F Sr F F Sr F F Sr F F Sr F F Sr F F Sr F F Sr F F Sr F F Sr F F Sr F F Sr F F Sr F F Sr F F Sr F F Sr F F Sr F F Sr F F Sr F F Sr F F Sr F F Sr F F Sr F F Sr F O O In Nb O O O O Nb In O O O O In Nb O O O O Nb In O O O O In Nb O O O O Nb In O O O O In Nb O O O O Nb In O O O O In Nb O O O O Nb In O O O O In Nb O O O O Nb In O O O O In Nb O O O O Nb In O O O O In Nb O O O O Nb In O O O O In Nb O O O O Nb In O O O O In Nb O O O O Nb In O O O O In Nb O O O O Nb In O O O O In Nb O O O O Nb In O O", "substrate_atoms": 90, "positions_from_the_learned_potential_A": [[-8.16, 0.0, 6.89], [-6.12, 1.18, 7.71], [-8.16, 2.36, 8.55], [-6.12, 1.18, 10.18], [-8.17, 2.36, 11.02], [-8.17, -0.0, 11.86], [-8.17, 2.36, 13.53], [-8.17, -0.0, 14.36], [-6.12, 1.18, 15.19], [-8.17, -0.0, 16.86], [-6.12, 1.18, 17.69], [-8.17, 2.36, 18.53], [-6.12, 1.18, 20.19], [-8.2, 2.34, 21.03], [-8.13, -0.02, 21.89], [-8.23, 2.28, 23.51], [-8.16, -0.02, 24.45], [-6.48, 1.58, 25.55], [-4.08, 0.0, 6.89], [-2.04, 1.18, 7.71], [-4.08, 2.36, 8.55], [-2.04, 1.18, 10.18], [-4.08, 2.36, 11.02], [-4.08, -0.0, 11.86], [-4.08, 2.36, 13.53], [-4.08, -0.0, 14.36], [-2.04, 1.18, 15.19], [-4.08, -0.0, 16.86], [-2.04, 1.18, 17.69], [-4.08, 2.36, 18.53], [-2.04, 1.18, 20.19], [-4.08, 2.37, 21.01], [-4.08, 0.02, 21.87], [-4.22, 2.45, 23.56], [-4.08, 0.06, 24.3], [-2.08, 1.13, 24.7], [-6.12, 3.54, 6.89], [-4.08, 4.71, 7.71], [-6.12, -1.18, 8.55], [-4.08, 4.72, 10.18], [-6.13, -1.18, 11.02], [-6.12, 3.54, 11.86], [-6.12, -1.18, 13.53], [-6.12, 3.54, 14.36], [-4.08, 4.71, 15.19], [-6.12, 3.54, 16.86], [-4.08, 4.71, 17.69], [-6.12, -1.18, 18.53], [-4.08, 4.71, 20.19], [-6.14, -1.16, 21.0], [-6.16, 3.56, 21.85], [-6.04, -1.13, 23.57], [-6.23, 3.59, 24.26], [-3.31, 5.24, 25.62], [-10.2, -3.53, 6.89], [-8.16, -2.36, 7.71], [-10.2, -1.18, 8.55], [-8.16, -2.36, 10.18], [-0.0, 2.36, 11.02], [0.0, 0.0, 11.86], [-10.21, -1.18, 13.53], [0.0, 0.0, 14.36], [-8.17, -2.36, 15.19], [0.0, 0.0, 16.86], [-8.17, -2.36, 17.69], [-10.21, -1.18, 18.53], [-8.17, -2.36, 20.19], [-10.2, -1.19, 21.07], [-10.2, 3.53, 21.9], [-10.17, -1.14, 23.52], [-0.03, 7.01, 24.46], [-8.18, -2.38, 24.97], [-2.04, 3.54, 6.89], [-10.2, 1.18, 7.71], [-2.04, 5.89, 8.55], [-10.21, 1.18, 10.18], [-2.04, 5.89, 11.02], [-2.04, 3.54, 11.86], [-2.04, 5.89, 13.53], [-2.04, 3.54, 14.36], [-0.0, 4.71, 15.19], [-2.04, 3.54, 16.86], [0.0, 4.71, 17.69], [-2.04, 5.89, 18.53], [0.0, 4.71, 20.19], [-2.02, 5.88, 21.03], [-2.07, 3.49, 21.86], [-1.96, 5.77, 23.45], [-2.04, 3.48, 24.4], [-0.03, 4.19, 25.61], [-6.93, 4.46, 49.11], [-9.86, -2.29, 49.11], [-8.39, 1.08, 48.45], [-8.39, -2.45, 47.97], [-5.26, -0.75, 47.37], [-8.12, -0.62, 47.36], [-9.81, -2.37, 46.26], [-6.98, 4.53, 46.26], [-6.69, -0.69, 45.72], [-10.09, -0.69, 45.02], [-8.08, -0.31, 44.54], [-5.29, -1.06, 44.54], [-6.99, 4.23, 43.23], [-9.79, -2.07, 43.23], [-8.39, 1.08, 42.78], [-8.39, -2.45, 42.03], [-5.31, -0.78, 41.53], [-8.08, -0.59, 41.53], [-9.78, -2.36, 40.39], [-7.01, 4.52, 40.39], [-6.69, -0.69, 39.88], [-10.09, -0.69, 39.14], [-8.09, -0.3, 38.69], [-5.29, -1.07, 38.69], [-6.99, 4.23, 37.35], [-9.79, -2.07, 37.35], [-8.39, 1.08, 36.9], [-8.39, -2.45, 36.15], [-5.31, -0.78, 35.65], [-8.08, -0.59, 35.65], [-9.78, -2.36, 34.51], [-7.01, 4.52, 34.51], [-6.69, -0.69, 34.0], [-10.09, -0.69, 33.26], [-8.09, -0.3, 32.81], [-5.29, -1.07, 32.81], [-6.99, 4.23, 31.48], [-9.78, -2.08, 31.5], [-8.39, 1.1, 31.01], [-8.39, -2.43, 30.3], [-5.28, -0.81, 29.77], [-8.07, -0.6, 29.8], [-9.83, -2.28, 28.65], [-6.97, 4.5, 28.59], [-6.67, -0.72, 28.1], [-10.14, -0.55, 27.49], [-8.13, -0.44, 26.98], [-5.29, -0.71, 26.87], [-3.52, 0.93, 49.11], [-6.46, 1.24, 49.11], [-4.99, 4.62, 48.45], [-4.99, 1.08, 47.97], [-1.86, 2.79, 47.37], [-4.72, 2.91, 47.36], [-6.4, 1.17, 46.26], [-3.58, 1.0, 46.26], [-3.29, 2.85, 45.72], [-6.69, 2.85, 45.02], [-4.68, 3.22, 44.54], [-1.89, 2.47, 44.54], [-3.59, 0.69, 43.23], [-6.38, 1.47, 43.23], [-4.99, 4.62, 42.78], [-4.99, 1.08, 42.03], [-1.9, 2.75, 41.53], [-4.67, 2.95, 41.53], [-6.38, 1.18, 40.39], [-3.61, 0.99, 40.39], [-3.29, 2.85, 39.88], [-6.69, 2.85, 39.14], [-4.68, 3.24, 38.69], [-1.89, 2.46, 38.69], [-3.59, 0.69, 37.35], [-6.38, 1.47, 37.35], [-4.99, 4.62, 36.9], [-4.99, 1.08, 36.15], [-1.9, 2.75, 35.65], [-4.67, 2.95, 35.65], [-6.38, 1.18, 34.51], [-3.61, 0.99, 34.51], [-3.29, 2.85, 34.0], [-6.69, 2.85, 33.26], [-4.68, 3.24, 32.81], [-1.89, 2.46, 32.81], [-3.6, 0.69, 31.49], [-6.38, 1.45, 31.51], [-4.98, 4.6, 31.03], [-5.0, 1.06, 30.31], [-1.92, 2.77, 29.8], [-4.7, 2.92, 29.8], [-6.45, 1.14, 28.73], [-3.61, 0.99, 28.6], [-3.37, 2.85, 28.1], [-6.77, 2.71, 27.49], [-4.79, 3.13, 26.93], [-1.92, 2.72, 26.95], [-0.12, 4.46, 49.11], [-3.06, 4.78, 49.11], [-1.59, 1.08, 48.45], [-1.59, 4.62, 47.97], [-8.66, 2.79, 47.37], [-1.32, 6.45, 47.36], [-3.0, 4.71, 46.26], [-0.18, 4.53, 46.26], [-10.09, 2.85, 45.72], [-3.29, -0.69, 45.02], [-1.28, -0.31, 44.54], [-8.7, 2.47, 44.54], [-0.19, 4.23, 43.23], [-2.98, 5.01, 43.23], [-1.59, 1.08, 42.78], [-1.59, 4.62, 42.03], [-8.71, 2.75, 41.53], [-1.27, 6.48, 41.53], [-2.98, 4.72, 40.39], [-0.2, 4.52, 40.39], [-10.09, 2.85, 39.88], [-3.29, -0.69, 39.14], [-1.28, -0.3, 38.69], [-8.69, 2.46, 38.69], [-0.19, 4.23, 37.35], [-2.98, 5.01, 37.35], [-1.59, 1.08, 36.9], [-1.59, 4.62, 36.15], [-8.71, 2.75, 35.65], [-1.27, 6.48, 35.65], [-2.98, 4.72, 34.51], [-0.2, 4.52, 34.51], [-10.09, 2.85, 34.0], [-3.29, -0.69, 33.26], [-1.28, -0.3, 32.81], [-8.69, 2.46, 32.81], [-0.19, 4.24, 31.5], [-2.98, 4.99, 31.52], [-1.59, 1.1, 31.03], [-1.59, 4.62, 30.32], [-8.7, 2.78, 29.78], [-1.32, 6.5, 29.8], [-3.05, 4.7, 28.72], [-0.2, 4.6, 28.7], [-10.13, 2.93, 28.13], [-3.28, -0.77, 27.51], [-1.31, -0.38, 26.93], [-8.75, 2.73, 26.91]], "relaxed_positions_A": [[-8.16, 0.0, 6.89], [-6.12, 1.18, 7.71], [-8.16, 2.36, 8.55], [-6.12, 1.18, 10.18], [-8.17, 2.36, 11.02], [-8.17, 0.0, 11.86], [-8.17, 2.36, 13.53], [-8.17, 0.0, 14.36], [-6.12, 1.18, 15.19], [-8.17, 0.0, 16.86], [-6.12, 1.18, 17.69], [-8.17, 2.36, 18.53], [-6.12, 1.18, 20.19], [-8.2, 2.35, 21.02], [-8.13, -0.01, 21.88], [-8.22, 2.29, 23.5], [-8.15, -0.01, 24.43], [-6.46, 1.57, 25.52], [-4.08, 0.0, 6.89], [-2.04, 1.18, 7.71], [-4.08, 2.36, 8.55], [-2.04, 1.18, 10.18], [-4.08, 2.36, 11.02], [-4.08, 0.0, 11.86], [-4.08, 2.36, 13.53], [-4.08, 0.0, 14.36], [-2.04, 1.18, 15.19], [-4.08, 0.0, 16.86], [-2.04, 1.18, 17.69], [-4.08, 2.36, 18.53], [-2.04, 1.18, 20.19], [-4.08, 2.37, 21.01], [-4.09, 0.02, 21.87], [-4.22, 2.46, 23.56], [-4.1, 0.08, 24.3], [-2.09, 1.13, 24.67], [-6.12, 3.54, 6.89], [-4.08, 4.71, 7.71], [-6.12, -1.18, 8.55], [-4.08, 4.72, 10.18], [-6.13, -1.18, 11.02], [-6.12, 3.54, 11.86], [-6.12, -1.18, 13.53], [-6.12, 3.54, 14.36], [-4.08, 4.71, 15.19], [-6.12, 3.54, 16.86], [-4.08, 4.71, 17.69], [-6.12, -1.18, 18.53], [-4.08, 4.71, 20.19], [-6.13, -1.16, 21.0], [-6.16, 3.56, 21.84], [-6.05, -1.13, 23.56], [-6.23, 3.6, 24.24], [-3.31, 5.23, 25.62], [-10.2, -3.53, 6.89], [-8.16, -2.36, 7.71], [-10.2, -1.18, 8.55], [-8.16, -2.36, 10.18], [-0.0, 2.36, 11.02], [0.0, 0.0, 11.86], [-10.21, -1.18, 13.53], [0.0, 0.0, 14.36], [-8.17, -2.36, 15.19], [0.0, 0.0, 16.86], [-8.17, -2.36, 17.69], [-10.21, -1.18, 18.53], [-8.17, -2.36, 20.19], [-10.2, -1.19, 21.07], [-10.2, 3.53, 21.9], [-10.17, -1.14, 23.52], [-0.03, 7.0, 24.47], [-8.18, -2.38, 24.95], [-2.04, 3.54, 6.89], [-10.2, 1.18, 7.71], [-2.04, 5.89, 8.55], [-10.21, 1.18, 10.18], [-2.04, 5.89, 11.02], [-2.04, 3.54, 11.86], [-2.04, 5.89, 13.53], [-2.04, 3.54, 14.36], [0.0, 4.71, 15.19], [-2.04, 3.54, 16.86], [0.0, 4.71, 17.69], [-2.04, 5.89, 18.53], [0.0, 4.71, 20.19], [-2.02, 5.89, 21.03], [-2.07, 3.49, 21.85], [-1.97, 5.77, 23.44], [-2.04, 3.48, 24.38], [-0.03, 4.22, 25.58], [-6.92, 4.46, 49.1], [-9.85, -2.29, 49.1], [-8.38, 1.08, 48.44], [-8.38, -2.45, 47.96], [-5.25, -0.74, 47.36], [-8.11, -0.62, 47.35], [-9.8, -2.36, 46.25], [-6.97, 4.54, 46.25], [-6.68, -0.68, 45.71], [-10.08, -0.68, 45.01], [-8.07, -0.31, 44.53], [-5.28, -1.06, 44.53], [-6.98, 4.23, 43.22], [-9.78, -2.06, 43.22], [-8.38, 1.08, 42.77], [-8.38, -2.45, 42.02], [-5.3, -0.78, 41.52], [-8.07, -0.59, 41.52], [-9.77, -2.35, 40.38], [-7.0, 4.52, 40.37], [-6.68, -0.68, 39.87], [-10.08, -0.69, 39.13], [-8.08, -0.29, 38.68], [-5.28, -1.07, 38.68], [-6.98, 4.23, 37.34], [-9.78, -2.06, 37.34], [-8.38, 1.08, 36.89], [-8.38, -2.45, 36.14], [-5.3, -0.78, 35.64], [-8.07, -0.59, 35.64], [-9.77, -2.35, 34.5], [-7.0, 4.52, 34.49], [-6.68, -0.68, 33.99], [-10.08, -0.69, 33.25], [-8.08, -0.29, 32.8], [-5.28, -1.07, 32.8], [-6.98, 4.24, 31.46], [-9.77, -2.08, 31.48], [-8.38, 1.1, 31.0], [-8.38, -2.43, 30.29], [-5.27, -0.8, 29.74], [-8.07, -0.6, 29.78], [-9.83, -2.29, 28.64], [-6.96, 4.51, 28.58], [-6.67, -0.71, 28.08], [-10.13, -0.57, 27.48], [-8.13, -0.44, 26.96], [-5.28, -0.69, 26.85], [-3.51, 0.93, 49.1], [-6.45, 1.25, 49.1], [-4.98, 4.62, 48.44], [-4.98, 1.09, 47.96], [-1.85, 2.79, 47.36], [-4.71, 2.92, 47.35], [-6.39, 1.17, 46.25], [-3.57, 1.0, 46.25], [-3.28, 2.85, 45.71], [-6.68, 2.85, 45.01], [-4.67, 3.23, 44.53], [-1.88, 2.48, 44.53], [-3.58, 0.7, 43.22], [-6.37, 1.47, 43.22], [-4.98, 4.62, 42.77], [-4.98, 1.08, 42.02], [-1.89, 2.76, 41.52], [-4.66, 2.95, 41.52], [-6.37, 1.18, 40.38], [-3.6, 0.99, 40.37], [-3.28, 2.85, 39.87], [-6.68, 2.85, 39.13], [-4.67, 3.24, 38.68], [-1.88, 2.47, 38.68], [-3.58, 0.7, 37.34], [-6.37, 1.47, 37.34], [-4.98, 4.62, 36.89], [-4.98, 1.08, 36.14], [-1.89, 2.76, 35.64], [-4.66, 2.95, 35.64], [-6.37, 1.18, 34.5], [-3.6, 0.99, 34.49], [-3.28, 2.85, 33.99], [-6.68, 2.85, 33.25], [-4.67, 3.24, 32.8], [-1.88, 2.47, 32.8], [-3.59, 0.7, 31.47], [-6.37, 1.44, 31.5], [-4.97, 4.61, 31.01], [-4.99, 1.06, 30.29], [-1.9, 2.77, 29.77], [-4.69, 2.92, 29.78], [-6.45, 1.14, 28.73], [-3.6, 0.99, 28.59], [-3.36, 2.86, 28.08], [-6.76, 2.71, 27.48], [-4.78, 3.14, 26.91], [-1.91, 2.71, 26.93], [-0.11, 4.46, 49.1], [-3.05, 4.78, 49.1], [-1.58, 1.08, 48.44], [-1.58, 4.62, 47.96], [-8.65, 2.79, 47.36], [-1.31, 6.45, 47.35], [-2.99, 4.71, 46.25], [-0.17, 4.54, 46.25], [-10.08, 2.85, 45.71], [-3.28, -0.68, 45.01], [-1.27, -0.31, 44.53], [-8.69, 2.48, 44.53], [-0.18, 4.23, 43.22], [-2.97, 5.01, 43.22], [-1.58, 1.08, 42.77], [-1.58, 4.62, 42.02], [-8.7, 2.76, 41.52], [-1.26, 6.49, 41.52], [-2.97, 4.72, 40.38], [-0.19, 4.52, 40.37], [-10.08, 2.85, 39.87], [-3.28, -0.69, 39.13], [-1.27, -0.29, 38.68], [-8.68, 2.47, 38.68], [-0.18, 4.23, 37.34], [-2.97, 5.01, 37.34], [-1.58, 1.08, 36.89], [-1.58, 4.62, 36.14], [-8.7, 2.76, 35.64], [-1.26, 6.49, 35.64], [-2.97, 4.72, 34.5], [-0.19, 4.52, 34.49], [-10.08, 2.85, 33.99], [-3.28, -0.69, 33.25], [-1.27, -0.29, 32.8], [-8.68, 2.47, 32.8], [-0.18, 4.24, 31.48], [-2.97, 4.99, 31.51], [-1.58, 1.1, 31.01], [-1.58, 4.62, 30.3], [-8.69, 2.78, 29.75], [-1.31, 6.5, 29.78], [-3.05, 4.7, 28.71], [-0.18, 4.59, 28.69], [-10.12, 2.92, 28.11], [-3.27, -0.76, 27.5], [-1.3, -0.37, 26.92], [-8.73, 2.73, 26.88]], "largest_force_eV_per_A": 0.047}, "run_times": ["structure search with the learned potential PET-MAD and D3 (234 atoms): 595 s on 16 vCPUs (AMD EPYC).", "r²SCAN+rVV10 potentials and edges of a bulk crystal in our DFT code, 2 runs (3 to 12 atoms): 7 to 8 s each on 16 vCPUs (AMD EPYC, Intel Xeon).", "HSE06 band edges of a bulk crystal in our DFT code, 2 runs (3 to 12 atoms): 9 to 10 s each on 16 vCPUs (AMD EPYC, Intel Xeon).", "r²SCAN+rVV10 relaxation of a slab in our DFT code, 3 runs (90 to 234 atoms): 67 to 1,061 s each on 16 vCPUs (AMD EPYC, Intel Xeon).", "r²SCAN+rVV10 single point of a slab in our DFT code, 3 runs (90 to 234 atoms): 56 to 250 s each on 16 vCPUs (AMD EPYC)."]}